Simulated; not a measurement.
{"property": "nucleation of a metal on a surface: a small cluster, flat against heaped", "metal": "Au", "atoms": 6, "substrate": "bare GaAs(110)", "series": ["Au clusters on bare GaAs(110), by the number of atoms", "Clusters of 6 atoms on bare GaAs(110), by the metal", "Clusters of 6 Au atoms, by the substrate"], "slab": "The slab was cut from the bulk crystal, with 5 atomic layers and a bare, relaxed back. The lowest 2 are held. Its cell has 60 atoms.", "method": "Plane-wave PAW DFT, with a dipole correction, a 2×2 k-mesh shifted off Γ and 0.03 eV of Gaussian smearing, from which the energies are extrapolated to none. r²SCAN+rVV10 (cutoff 450 eV) chose the structures. PBEsol (420 eV) and rev-vdW-DF2 (420 eV) relaxed those again wherever they give a value, with no wider search. All are on r²SCAN+rVV10's lattice. HSE06+D3(BJ) (420 eV) gives single points on r²SCAN+rVV10's structures. In the DFT code each final energy had a search for lower electronic states with collinear spins, which doesn't try every magnetic order. There is no spin–orbit, zero-point or thermal term, and no vibrations were calculated. The free atom is in each method's lowest state, which needn't be the real atom's.", "search": "The learned potentials PET-MAD-S v1.6.0 and PET-OMat-S v1.0.0 (with D3) and a third one relaxed 490 random, grown and altered starts, and any that split or came within 4.3 Å of its periodic image was dropped. r²SCAN+rVV10 at 450 eV on a 1×1 k-mesh shifted off Γ began to relax 24 of their low structures, and went on with 7, of which 3 had the full settings. A potential also chose some of the relaxations' steps, but every structure here ends on DFT's own forces (at most 0.06 eV/Å, or 0.08 in the other relaxed methods).", "definitions": "A cluster is heaped if an atom sits on top of others, or stands over 1.2 Å above one and clearly further from the slab, so an upright one counts. Any other is called flat, and can be tilted, puckered or even three-dimensional. Either may be a saddle. One under which a bond of the slab has parted counts apart, as reacted. Reactions, alloying and defects weren't searched for. But for their difference, the energies are of the lower of flat and heaped, and a positive binding is a gain.", "known_errors": "This method missed our own marks against measurements. In r²SCAN+rVV10, dimers' binding on metals had a median error of 47% (0.09 eV; always guessing the measured median gives 34%), too strong in 6 of 14, with the right sign in 10 of 11 changes over 0.1 eV. Lone atoms' binding, nearly all on metals, had a median error of 26% (0.53 eV; always guessing the measured median gives 15%), too strong in 21 of 26, with the right sign in 48 of 62 changes over 0.1 eV. Whether the flat cluster of six is the lower gave the observed wetting in 50 of 59 pairs, and wrongly said 'wets' in 9 and 'does not wet' in 0, while guessing that metals alone are wetted gets 50. No nitride, silica or passivated face was among these. A search of twice the effort from another seed, on 25 random pairs of this sort, ended over 0.1 eV lower for 8 of 129 structures and as much higher for 1 (by at most 1.2 eV, or 11% of that one's binding against free atoms). It found 6 forms that the first hadn't, and missed 3. With a denser mesh (and a metal one layer thicker) or a wider sheet, the binding per atom of 12 clusters of four against free atoms moved by at most 0.09 eV (2%). Heaped less flat moved by at most 0.11 eV (10% of its mean size), but for one case whose new search missed the lowest heap, by 2.0 eV.", "doubts": ["Some of these results are doubtful; see the notes after them."], "note": "Its flat form's atoms differ in height by 0.9 Å, so that form isn't a level layer.", "energies_eV": {"heaped less flat, for the whole cluster (positive if flat is lower)": {"r²SCAN+rVV10": 0.25, "PBEsol": 0.34, "rev-vdW-DF2": 0.22, "HSE06+D3(BJ)": 0.39}, "binding per atom, against lone adatoms": {"r²SCAN+rVV10": 0.67, "PBEsol": 0.65, "rev-vdW-DF2": 0.57, "HSE06+D3(BJ)": 0.69}, "binding of the last atom, against a lone adatom": {"r²SCAN+rVV10": 1.13, "PBEsol": 1.23, "rev-vdW-DF2": 0.99}, "energy per atom over the bulk metal": {"r²SCAN+rVV10": 0.68, "PBEsol": 0.58, "rev-vdW-DF2": 0.56}, "binding per atom, against free atoms": {"r²SCAN+rVV10": 3.14, "PBEsol": 3.16, "rev-vdW-DF2": 2.81, "HSE06+D3(BJ)": 2.95}, "binding against two clusters, of 4 and 2 atoms": {"r²SCAN+rVV10": 0.7, "PBEsol": 0.58, "rev-vdW-DF2": 0.52, "HSE06+D3(BJ)": 0.75}, "binding against two clusters, of 3 and 3 atoms": {"r²SCAN+rVV10": 0.55, "PBEsol": 0.23, "rev-vdW-DF2": 0.31}}, "agreement_on_the_sign": {"heaped less flat, for the whole cluster (positive if flat is lower)": "all 4 methods agree", "binding per atom, against lone adatoms": "all 4 methods agree"}, "structures_in_r²SCAN+rVV10": {"surface_cell_ang": [[11.98, 0.0], [0.0, 11.3]], "flat": {"shape": "three-dimensional", "raised_atoms": 0, "distances_between_neighbours_ang": [2.62, 2.68, 2.71, 2.75, 2.76, 2.87, 2.87], "each_atom's_nearest_in_the_slab_ang": ["Ga 2.61, As 2.61", "Ga 2.58, Ga 2.62, As 2.74", "As 2.42", "Ga 2.46", "As 2.50, Ga 2.60", "Ga 2.58, As 2.61"], "heights_over_the_clean_slab's_highest_atom_but_H_ang": [1.0, 1.13, 1.65, 1.85, 1.11, 1.0], "largest_move_of_a_slab_atom_but_H_ang": 0.71, "bader_charge_e": -1.2, "atoms'_Hirshfeld_moments_muB": [0.0, 0.0, 0.0, 0.0, 0.0, 0.0], "moment_of_the_cell_muB": 0.0, "highest_filled_and_lowest_empty_level_on_the_mesh_from_the_vacuum_eV": [-5.15, -4.26], "binding_within_the_cluster_lifted_off_and_frozen_eV": 9.84, "binding_of_that_frozen_cluster_to_the_slab_eV": 8.99, "distance_to_its_periodic_image_ang": 5.2, "atoms_from_its_middle_ang": ["Au 3.11 1.62 -0.29", "Au 0.71 2.86 -0.16", "Au 0.69 0.23 0.35", "Au -0.56 -2.21 0.56", "Au -2.20 -4.13 -0.18", "Au -1.74 1.62 -0.29"], "nearest_slab_atoms_ang": ["As 0.61 -0.82 -1.82", "Ga -1.60 -2.09 -1.67", "As -3.24 -6.06 -1.37", "Ga -1.25 3.82 -1.54", "Ga 2.70 3.89 -1.51", "As 4.58 -0.29 -1.29", "As -3.21 -0.27 -1.33", "As 0.68 5.40 -1.20", "As 2.69 2.40 -3.51", "As -1.29 2.37 -3.55"]}, "heaped": {"shape": "planar", "raised_atoms": 1, "distances_between_neighbours_ang": [2.61, 2.61, 2.62, 2.63, 2.73, 2.73, 2.87, 2.88, 2.89], "each_atom's_nearest_in_the_slab_ang": ["As 2.40", "As 2.49, Ga 2.69", "Ga 2.60", "As 2.49, Ga 2.69", "Ga 2.60", "As 4.10"], "heights_over_the_clean_slab's_highest_atom_but_H_ang": [1.19, 1.0, 2.29, 1.0, 2.29, 4.07], "largest_move_of_a_slab_atom_but_H_ang": 0.52, "bader_charge_e": -0.77, "atoms'_Hirshfeld_moments_muB": [0.0, 0.0, 0.0, 0.0, 0.0, 0.0], "moment_of_the_cell_muB": 0.0, "highest_filled_and_lowest_empty_level_on_the_mesh_from_the_vacuum_eV": [-5.45, -3.99], "binding_within_the_cluster_lifted_off_and_frozen_eV": 12.33, "binding_of_that_frozen_cluster_to_the_slab_eV": 6.25, "distance_to_its_periodic_image_ang": 6.2, "atoms_from_its_middle_ang": ["Au 0.00 -1.32 -0.78", "Au 2.87 -1.06 -0.97", "Au -1.43 0.72 0.32", "Au -2.87 -1.06 -0.97", "Au 1.44 0.72 0.32", "Au 0.00 1.99 2.09"], "nearest_slab_atoms_ang": ["As 0.00 -3.28 -2.17", "As -3.93 -3.04 -2.04", "As 3.93 -3.04 -2.04", "Ga 2.01 1.19 -2.17", "Ga -2.01 1.19 -2.17", "As 0.00 2.61 -1.96", "As 1.98 -0.35 -4.15", "As -1.97 -0.35 -4.15"]}}, "states_in_HSE06+D3(BJ)": {"flat": {"moment_of_the_cell_muB": 0.0, "highest_filled_and_lowest_empty_level_on_the_mesh_from_the_vacuum_eV": [-5.19, -3.96]}, "heaped": {"moment_of_the_cell_muB": 0.0, "highest_filled_and_lowest_empty_level_on_the_mesh_from_the_vacuum_eV": [-5.53, -3.72]}, "clean slab": {"band_edges_from_the_vacuum_on_a_2x2_mesh_through_Gamma_eV": [-5.33, -4.0]}, "D3's_part_of_heaped_less_flat_which_can_jump_with_coordination_eV": 0.4}, "lone_adatom": {"binding_against_the_free_atom_eV": {"r²SCAN+rVV10": 2.47, "PBEsol": 2.51, "rev-vdW-DF2": 2.25, "HSE06+D3(BJ)": 2.26}, "in_r²SCAN+rVV10": {"each_atom's_nearest_in_the_slab_ang": ["As 2.51, Ga 2.53"], "heights_over_the_clean_slab's_highest_atom_but_H_ang": [0.71], "largest_move_of_a_slab_atom_but_H_ang": 0.42, "bader_charge_e": -0.29, "atoms'_Hirshfeld_moments_muB": [0.3], "moment_of_the_cell_muB": 1.0, "highest_filled_and_lowest_empty_level_on_the_mesh_from_the_vacuum_eV": [-5.21, -4.7]}}, "free_atom's_unpaired_electrons": {"r²SCAN+rVV10": 1.0, "PBEsol": 1.0, "rev-vdW-DF2": 1.0, "HSE06+D3(BJ)": 1.0}, "bulk_metal_cohesive_energy_eV": {"r²SCAN+rVV10": 3.82, "PBEsol": 3.73, "rev-vdW-DF2": 3.37}, "clean_slab_in_r²SCAN+rVV10": {"band_edges_from_the_vacuum_on_a_2x2_mesh_through_Gamma_eV": [-5.17, -4.16]}, "other_runs": "Those of the lone adatom, the clean slab and the other references are in this pair's record of two atoms, and each smaller cluster's in its own.", "notes_on_the_results": {"doubts": ["Under the flat cluster of 5, a slab atom over 4.5 Å away moved by 0.8 Å, so its energy may include a change of the surface itself.", "With 5 Au a learned potential gave a lower structure that came too near its periodic image, such as an endless chain, so a larger cell may hold a lower and longer shape."]}, "run_times": ["relaxations with a learned potential, and not DFT, 5 runs (66 atoms): 1 to 24 s each on one shared H100.", "search for a cluster's structures on the learned potential PET-MAD-S v1.6.0 (66 atoms): 397 s on 8 vCPUs (AMD EPYC).", "search for a cluster's structures on the learned potential PET-OMat-S v1.0.0 (66 atoms): 377 s on 8 vCPUs (AMD EPYC).", "r²SCAN+rVV10 points of a first look at a cluster, in the DFT code, 8 runs (66 atoms): 66 to 532 s each on 8 vCPUs (AMD EPYC, AMD EPYC 9755, Intel Xeon).", "r²SCAN+rVV10 points of a first look at a cluster (first steps chosen on PET-MAD-S v1.6.0, corrected to them), in the DFT code, 9 runs (66 atoms): 147 to 659 s each on 8 vCPUs (AMD EPYC 9755, Intel Xeon).", "r²SCAN+rVV10 points of a first look at a cluster (first steps chosen on PET-OMat-S v1.0.0, corrected to them), in the DFT code, 7 runs (66 atoms): 99 to 375 s each on 8 vCPUs (AMD EPYC, AMD EPYC 9755, Intel Xeon).", "r²SCAN+rVV10 points that relax a cluster (first steps chosen on PET-OMat-S v1.0.0, corrected to them), in the DFT code, 2 runs (66 atoms): 42 to 47 s each on 8 vCPUs (AMD EPYC 9755).", "r²SCAN+rVV10 points that relax a cluster (first steps chosen on PET-MAD-S v1.6.0, corrected to them), in the DFT code (66 atoms): 56 s on 8 vCPUs (AMD EPYC 9755).", "r²SCAN+rVV10 points that relax a cluster, with the search for lower states (first steps chosen on PET-OMat-S v1.0.0, corrected to them), in the DFT code, 2 runs (66 atoms): 385 to 608 s each on 16 vCPUs (AMD EPYC 9755, Intel Xeon).", "r²SCAN+rVV10 points that relax a cluster, with the search for lower states (first steps chosen on PET-MAD-S v1.6.0, corrected to them), in the DFT code (66 atoms): 465 s on 16 vCPUs (Intel Xeon).", "PBEsol points that relax a cluster, with the search for lower states (first steps chosen on PET-OMat-S v1.0.0, corrected to them), in the DFT code (66 atoms): 583 s on 16 vCPUs (Intel Xeon).", "rev-vdW-DF2 points that relax a cluster, with the search for lower states (first steps chosen on PET-OMat-S v1.0.0, corrected to them), in the DFT code (66 atoms): 565 s on 16 vCPUs (Intel Xeon).", "HSE06+D3(BJ) single point of a cluster on its slab, with the search for lower states, in the DFT code, 2 runs (66 atoms): 1,805 to 1,967 s each on 32 vCPUs (AMD EPYC 9755).", "r²SCAN+rVV10 single points of a cluster lifted off its slab, with the search for lower states, in the DFT code, 2 runs (6 atoms): 61 to 236 s each on 8 vCPUs (AMD EPYC 9755, Intel Xeon).", "PBEsol points that relax a cluster, with the search for lower states (first steps chosen on PET-MAD-S v1.6.0, corrected to them), in the DFT code (66 atoms): 166 s on 16 vCPUs (AMD EPYC).", "rev-vdW-DF2 points that relax a cluster, with the search for lower states (first steps chosen on PET-MAD-S v1.6.0, corrected to them), in the DFT code (66 atoms): 314 s on 16 vCPUs (Intel Xeon)."]}